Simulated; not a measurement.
{"formula": "Bi4CrS7", "space_group": "C2/m", "property": "magnetic ground state among collinear orders", "method": {"name": "r²SCAN", "program": "dft", "known_error": "On metals of V to Ni other than oxides and halides in our tests, it told rightly whether a magnet has a net moment or is an antiferromagnet in 82 of 96, made strong magnets' net moments 14% too large on average, and gave moments to 13 of 22 that have no magnetic order. Its competing phases and elements may have used one too. Put on one zero, their energies agreed within 0.13 meV per atom in nine of ten, but about one magnetic run in fifty ended in another state."}, "notes": ["The moments are spins alone, and a site's is that within a sphere whose radius is about 0.4 of its atom's shortest bond.", "A label such as Bi2 counts that element's sites, in the structure's order.", "The values with spin–orbit coupling rest on a further run, with no atom moved and the spins started along c. All the others leave it out.", "The polarisation is averaged over about 0.1 eV.", "Moments that are too large can reverse the polarisation's sign, as they do in iron.", "In our tests r²SCAN made most magnetic metals' net moments too large, a few by over half. A weak moment can be several times too large, and even a large one may not be real."], "caution": "Some of these results are doubtful; see the notes after them.", "values": {"magnetic_order": "ferromagnetic", "kind_of_order_is_decided_in_this_method": false, "net_moment_μB_per_formula_unit": 4.0, "magnetisation_T": 0.16, "site_moments_μB": {"Bi2": 0.03, "Cr": 3.37, "S2": -0.03}, "spin_polarisation_at_fermi_level_percent": 90, "with_spin_orbit": {"sizes_of_spin_moments_μB": {"Cr": 3.32}, "net_spin_moment_μB_per_formula_unit": 3.87}, "without_it_on_the_same_k_points": {"sizes_of_spin_moments_μB": {"Cr": 3.37}, "net_spin_moment_μB_per_formula_unit": 4.0}, "list_of_orders": [{"order": "parallel spins", "energy_meV_per_magnetic_atom": 0}, {"order": "spins opposed in none of the Cr–Cr pairs at 3.98 Å, none at 6.70 Å and all at 11.93 Å", "energy_meV_per_magnetic_atom": 0.1}, {"order": "spins opposed in none of the Cr–Cr pairs at 3.98 Å, all at 6.70 Å and none at 11.93 Å", "energy_meV_per_magnetic_atom": 13.6}, {"order": "spins opposed in none of the Cr–Cr pairs at 3.98 Å, all at 6.70 Å and all at 11.93 Å", "energy_meV_per_magnetic_atom": 13.7}, {"order": "spins opposed in all of the Cr–Cr pairs at 3.98 Å, half at 6.70 Å and none at 11.93 Å", "energy_meV_per_magnetic_atom": 23}]}, "structure": {"cell": {"a": 12.795, "b": 3.982, "c": 11.932, "beta": 104.35}, "sites": [["Bi", "4i", 0.1202, 0, 0.4232], ["Bi", "4i", 0.3169, 0, 0.1583], ["Cr", "2a", 0, 0, 0], ["S", "2d", 0, 0.5, 0.5], ["S", "4i", 0.0323, 0, 0.8092], ["S", "4i", 0.2537, 0, 0.6394], ["S", "4i", 0.3548, 0, 0.9523]], "relaxed_in": "r²SCAN", "starting_structure": "a guess, made by putting other elements into another crystal's structure, and relaxing or resizing it with learned potentials"}, "ground_state": {"method": "r²SCAN", "program": "dft", "energy_above_hull_meV_per_atom": 55}, "notes_on_the_results": {"notes": ["By their coarse meshes of k-points, the list's energies can be several meV off.", "The magnetic order is undecided, since the lowest states are too close to rank with confidence. One of them has opposed spins and no net moment, and the values are for another.", "This is the lowest state found from seven collinear starts. The list's distances and energies, per Cr, are from rougher runs with fewer k-points, on the structure relaxed from parallel spins. With the full k-points, and relaxed only where that promised a gain, the best other state lies within 0.1 meV per Cr of it. The list leaves out further states, from +17.5 up.", "The minority spin has a gap of 1.45 eV, with the Fermi level within 0.05 eV of its upper edge.", "The ground state's bands, in r²SCAN, touch or overlap only slightly, and that functional can close a real gap.", "Spin–orbit coupling takes the ground state's density of states at the Fermi level from 0.03 to 0.10 per eV per atom."]}}